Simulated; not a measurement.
{"material": "amorphous Sb₉Ge₈Ga₅Se₇₈", "family": "chalcogenide glasses", "design": {"Ge": 8, "As": 0, "Sb": 9, "Si": 0, "Ga": 5, "chalcogens": {"Se": 100}}, "nominal_atomic_percent": {"Sb": 9, "Ge": 8, "Ga": 5, "Se": 78.0}, "method": "One small cell of this glass, which a learned potential quenched from the melt. r²SCAN-D3 in the DFT code relaxed the atoms without spin, in a cell whose volume the potential had set, and HSE06 was run on the result. A gap lies between a cell's highest filled and lowest empty levels at Γ. The gap without tail states leaves about four orbitals per hundred atoms out of each band. The formation energy is from the elements' crystals, with no correction. The quench is many orders of magnitude faster than any real melt's, and the glass has no hydrogen or pores, so a deposited film may be denser or lighter. This composition may crystallise or unmix when it is really melted. In tests r²SCAN-D3 lowered the potential's resting cells by 20 to 75 meV/atom, so the potential's structures are approximate.", "check_against_measurements": "None of these values has been checked against measurements.", "atoms_in_the_cell": {"Ga": 4, "Ge": 6, "Sb": 8, "Se": 63}, "shows_crystalline_order": false, "formation_energy_ev_per_atom": -0.1, "relaxation": {"converged": true, "steps": 32, "energy_change_ev": -3.188, "largest_force_left_ev_per_angstrom": 0.053}, "structure_from_the_learned_potential": {"cubic_cell_side_angstrom": 13.545, "positions_angstrom": {"Ga": [[8.418, 12.028, 8.934], [6.535, 9.239, 7.089], [11.195, 6.303, 2.642], [4.805, 9.75, 1.176]], "Ge": [[8.37, 4.299, 2.394], [3.31, 12.2, 2.255], [5.129, 12.45, 8.734], [0.617, 5.361, 0.884], [0.2, 6.756, 7.973], [3.174, 4.402, 5.101]], "Sb": [[4.481, 5.253, 0.051], [10.757, 1.362, 9.699], [10.494, 6.882, 8.322], [5.998, 6.171, 5.375], [4.953, 2.107, 3.07], [13.404, 8.824, 0.303], [9.633, 9.311, 0.659], [6.757, 10.727, 4.126]], "Se": [[12.789, 6.496, 12.875], [2.645, 9.266, 8.926], [13.367, 3.339, 11.517], [3.957, 13.388, 4.193], [0.537, 0.24, 6.18], [0.826, 12.526, 12.95], [6.469, 1.576, 13.18], [3.46, 6.744, 5.004], [8.448, 9.486, 5.659], [1.421, 13.456, 1.469], [2.505, 0.95, 8.707], [12.527, 13.028, 10.184], [1.125, 3.208, 13.502], [9.603, 5.664, 0.94], [2.4, 4.016, 8.61], [6.148, 7.086, 12.702], [8.511, 3.996, 9.042], [5.187, 12.125, 0.851], [7.559, 1.035, 3.542], [11.998, 8.624, 2.524], [7.296, 3.632, 12.343], [6.216, 6.996, 7.825], [6.554, 8.72, 2.486], [6.048, 0.417, 7.124], [0.345, 7.894, 5.867], [11.878, 11.737, 8.336], [4.802, 10.139, 5.7], [11.458, 11.574, 4.845], [5.28, 13.486, 10.869], [3.303, 1.22, 10.901], [8.792, 1.996, 1.829], [13.108, 4.883, 2.942], [12.042, 1.414, 5.998], [7.923, 10.591, 12.588], [5.291, 3.672, 5.931], [9.605, 11.515, 2.094], [8.175, 13.014, 6.758], [2.598, 11.125, 12.187], [10.152, 10.405, 9.162], [1.404, 3.701, 6.522], [11.288, 2.449, 12.045], [2.593, 6.678, 1.218], [9.962, 6.443, 4.731], [4.288, 1.91, 0.439], [0.257, 11.736, 5.083], [2.392, 6.461, 8.807], [11.666, 8.619, 5.875], [8.642, 0.19, 10.59], [12.518, 7.988, 9.557], [6.002, 4.914, 2.286], [9.484, 5.626, 10.419], [8.503, 12.512, 0.238], [2.556, 3.34, 3.099], [4.589, 8.829, 12.506], [6.437, 10.507, 9.259], [12.181, 4.989, 7.727], [9.061, 4.269, 4.685], [1.324, 9.64, 10.832], [2.768, 9.928, 2.502], [6.464, 3.657, 10.134], [2.832, 12.094, 8.337], [10.936, 0.263, 4.283], [11.486, 9.991, 12.56]]}}, "structure_relaxed_by_dft": {"cubic_cell_side_angstrom": 13.545, "positions_angstrom": {"Ga": [[8.369, 12.175, 9.024], [6.446, 9.406, 7.48], [11.599, 6.256, 2.742], [4.975, 9.572, 1.654]], "Ge": [[8.488, 4.471, 2.361], [3.383, 12.1, 2.436], [4.937, 12.927, 8.469], [0.921, 5.193, 0.713], [0.202, 6.962, 8.037], [3.292, 4.455, 5.27]], "Sb": [[4.8, 5.001, 13.523], [10.81, 1.246, 10.11], [10.478, 7.025, 8.258], [5.926, 6.526, 5.724], [5.004, 2.082, 3.099], [13.401, 8.653, 0.107], [9.869, 8.96, 1.327], [6.882, 10.731, 4.366]], "Se": [[12.883, 6.265, 12.868], [2.767, 9.913, 8.734], [13.118, 3.432, 11.445], [4.213, 13.315, 4.294], [0.719, 0.258, 4.957], [0.818, 11.735, 0.056], [6.276, 1.175, 13.01], [3.387, 6.789, 5.069], [8.436, 9.594, 6.098], [1.621, 13.413, 1.454], [1.25, 13.541, 8.086], [12.28, 12.766, 10.791], [1.295, 3.13, 12.984], [10.025, 5.596, 0.969], [2.229, 4.076, 8.85], [6.039, 6.826, 12.047], [8.691, 3.999, 9.358], [5.195, 11.877, 0.942], [7.539, 1.024, 3.291], [12.306, 8.662, 2.524], [7.359, 3.221, 12.597], [6.065, 7.199, 8.263], [6.725, 8.581, 2.88], [6.338, 0.859, 7.273], [0.468, 8.372, 6.083], [11.731, 11.714, 8.742], [4.794, 10.012, 5.863], [11.223, 11.816, 5.071], [4.095, 1.005, 9.962], [1.903, 0.233, 10.333], [8.895, 2.165, 1.796], [0.025, 4.915, 2.905], [12.323, 1.705, 5.36], [7.842, 9.75, 12.592], [5.44, 3.958, 6.101], [9.497, 11.509, 1.987], [8.185, 13.057, 6.787], [2.68, 10.879, 12.359], [9.894, 10.395, 9.378], [1.606, 3.519, 6.645], [11.163, 2.452, 12.381], [2.894, 6.576, 0.852], [10.12, 6.73, 4.605], [4.294, 1.719, 0.581], [13.229, 12.027, 3.867], [2.383, 6.409, 8.827], [11.779, 8.92, 5.96], [8.461, 0.335, 10.686], [12.417, 8.07, 9.64], [6.098, 4.95, 2.326], [9.956, 5.62, 10.461], [8.503, 11.813, 13.388], [2.63, 3.298, 3.289], [5.354, 8.982, 12.75], [6.166, 11.064, 9.402], [12.252, 5.256, 7.405], [8.993, 4.646, 4.677], [1.34, 10.14, 10.477], [2.83, 9.823, 2.748], [6.625, 4.026, 10.464], [2.903, 12.004, 7.269], [10.732, 0.545, 4.213], [11.13, 9.433, 12.636]]}}, "run_times": ["a learned potential's quench at 0.5 K/ps in LAMMPS, 4 melts to a run, 4 runs (400 atoms): 7,721 to 8,013 s each on 4 vCPUs (AMD EPYC).", "a learned potential's quench of 6 small cells in LAMMPS (81 atoms): 299 s on 4 vCPUs (AMD EPYC).", "r²SCAN-D3 relaxation, 6 runs (79 to 81 atoms): 181 to 909 s each on 16 vCPUs (AMD EPYC, Intel Xeon).", "r²SCAN-D3 single point, 6 runs (79 to 81 atoms): 10 to 20 s each on 16 vCPUs (AMD EPYC).", "HSE06 single point, 6 runs (79 to 81 atoms): 27 to 85 s each on 16 vCPUs (AMD EPYC, Intel Xeon)."]}